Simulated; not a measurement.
{"material": "P-31m CdAs₂O₆(10-11) on R-3m YOF(0001)", "family": "junctions of semiconductors and insulators", "design": {"substrate": "YOF", "film": "CdAs2O6", "fit": 1}, "method": "One abrupt interface between two stoichiometric slabs in vacuum, at 0 K, with the film strained to the substrate. Indices are on the axes of each space group's standard setting. Each crystal was relaxed beforehand in r²SCAN+rVV10 in VASP. The learned potential PET-MAD ranked its faces and endings, and with D3 chose the arrangement, and but for magnetic metals and some other magnets set the film's thinning and inner displacements and each slab's far face, which DFT holds as they are. r²SCAN+rVV10 in our DFT code (PAW, 480 eV, dipole correction) relaxed up to 6 Å on each side of the interface, and the same atoms of each slab alone, for up to three pairs of endings. The values are those of the pair with the highest work of separation less the cost of its two cuts, which is the potential's less what the bare slabs gain in DFT. Band edges are those of the unstrained bulk crystals in HSE06, plus any spin–orbit shift from r²SCAN in VASP, lined up by the atoms' potentials in each slab's middle, and followed to the interface along any field there.", "check_against_measurements": {"summary": "The valence offsets were compared with published measurements on 103 pairs, whatever face was measured, and the conduction offsets on 40, many of them derived from measured gaps. They were 0.91 and 0.93 eV off (root mean square). Half of the valence offsets were within 0.38 eV, but 19 missed by over 1 eV, and the worst by 3.9 eV. Sorted afterwards, those with a face that is said to be made neutral by a partly filled plane, or with a warning of a field, did no better than predicting no change, and those with a gap of over 6 eV were about 1.2 eV off. The work and the dipole are unchecked. About a fifth of the library was added after this comparison: most of its magnets, ordered alloys and semimetals, every crystal of over 24 atoms, and those with Pr, Nd or a noble gas.", "properties": {"valence offset": {"bar": "missed, with a mean error in a change of 0.92 eV, against a bar of 0.35 and 1.76 for predicting no change", "least_change_taken_as_resolved": "0.95 eV"}, "conduction offset": {"bar": "missed, with a mean error in a change of 0.70 eV, against a bar of 0.35 and 1.42 for predicting no change", "least_change_taken_as_resolved": "0.95 eV"}}}, "known_limit": "Our DFT code often warns that a k-mesh, which is shifted off Γ, lacks the crystal's symmetry. For 107 bulk crystals with that warning, the HSE06 gaps were within 0.1 eV of VASP's. Its effect on the slabs is untested.", "warnings": ["Nothing tests how far the two crystals would react in time, or whether this interface could be grown. Other faces, endings or oxygen contents can give very different values."], "caution": "Some of these results are doubtful; see the notes after them.", "substrate": {"formula": "YOF", "space_group": "R-3m", "lattice_lengths_A": [3.786, 3.786, 18.832], "face": "(0001)", "cells_in_the_ending": 1, "outer_planes_before_relaxing": "F, Y at 1.0 Å, O at 1.6 Å", "on_the_relaxed_bare_face": "each element's outermost atom lies at a depth of 0.0 Å for F, 1.1 Å for Y and 1.6 Å for O", "hse06_gap_eV": 6.66, "r2scan_rvv10_gap_without_spin_orbit_coupling_eV": 5.47, "spin_orbit_coupling_included": true, "bare_ionisation_energy_eV": 7.53, "bare_electron_affinity_eV": 0.87}, "film": {"formula": "CdAs2O6", "space_group": "P-31m", "lattice_lengths_A": [4.844, 4.844, 4.877], "face": "(10-11)", "cells_in_the_ending": 1, "outer_planes_before_relaxing": "O₂, AsO at 0.7 Å, CdO at 1.2 Å, As at 1.6 Å", "on_the_relaxed_bare_face": "each element's outermost atom lies at a depth of 0.0 Å for O, 0.7 Å for As and 1.0 Å for Cd", "note": "The lattice lengths are the unstrained crystal's, and the bare levels the strained film's.", "hse06_gap_eV": 4.22, "r2scan_rvv10_gap_without_spin_orbit_coupling_eV": 3.05, "spin_orbit_coupling_included": true, "bare_ionisation_energy_eV": 9.47, "bare_electron_affinity_eV": 5.25}, "fit": "2 cells of CdAs₂O₆(10-11) on 5 of YOF(0001), with [2-1-1-3] along [10-10], in 62.1 Å² and 198 atoms; the film is strained by +4.4% and −4.6% in the plane and +0.5% along its normal", "values": {"valence_offset_eV": -1.32, "conduction_offset_eV": -3.75, "work_of_separation_J_per_m2": 0.77, "shortest_distance_across_A": 1.96, "interface_dipole_eV": 0.62, "alignment": "staggered (type II), with the lower conduction edge in CdAs₂O₆ and the higher valence edge in YOF"}, "standard_errors": {}, "definitions": {"valence_offset_eV": "The film's valence edge less the substrate's.", "conduction_offset_eV": "The film's conduction edge less the substrate's.", "work_of_separation_J_per_m2": "The energy to part the interface into two relaxed slabs, with the film still strained.", "shortest_distance_across_A": "The shortest distance between an atom of the substrate and one of the film.", "interface_dipole_eV": "How far joining raises the film's levels against the substrate's, from where a common vacuum level puts them."}, "search": ["the learned potential PET-MAD, with D3's dispersion, relaxed 32 placings, and has a work of separation of 0.78 J/m² for this one", "YOF ends, before relaxing and in one cell of its face, in F, Y at 1.0 Å, O at 1.6 Å", "CdAs₂O₆ ends, before relaxing and in one cell of its face, in O₂, AsO at 0.7 Å, CdO at 1.2 Å, As at 1.6 Å"], "other_endings": [], "bonding": "shortest distance across 1.96 Å (As–F, the film's atom first); contacts within 1.17 times their covalent radii and 0.7 Å of both atoms' shortest: As–F 1.6 per nm² at 1.96 Å, Cd–F 1.6 per nm² at 2.10 Å, O–Y 6.4 per nm² at 2.25–2.94 Å", "structure": {"cell_A": [[0.0, 6.558, 0.0], [-9.465, -3.279, 0.0], [0.0, 0.0, 50.4]], "symbols": "F Y O O Y F F Y O O Y F F Y O O Y F F Y O O Y F F Y O O Y F F Y O O Y F F Y O O Y F F Y O O Y F F Y O O Y F F Y O O Y F F Y O O Y F F Y O O Y F F Y O O Y F F Y O O Y F F Y O O Y F O O As O Cd O As O O O O As O Cd O As O O O O As O Cd O As O O O O As O Cd O As O O O O As O Cd O As O O O O As O Cd O As O O O O As O Cd O As O O O O As O Cd O As O O O O As O Cd O As O O O O As O Cd O As O O O O As O Cd O As O O O O As O Cd O As O O", "substrate_atoms": 90, "positions_from_the_learned_potential_A": [[-5.68, 1.1, 6.62], [-7.57, 2.19, 7.68], [-7.57, 0.0, 8.25], [-7.57, 2.19, 9.94], [-0.0, 0.0, 10.5], [-5.68, 1.09, 11.56], [-5.68, 3.28, 12.92], [-5.68, 1.09, 13.96], [-7.57, 2.19, 14.52], [-5.68, 1.09, 16.24], [-7.57, 2.19, 16.79], [-7.57, 0.0, 17.84], [-7.57, 2.17, 19.2], [-9.45, -3.25, 20.25], [-5.73, 1.1, 20.87], [-5.56, 3.26, 22.6], [-5.76, 1.08, 23.15], [-7.63, 2.19, 23.93], [-1.89, 1.1, 6.62], [-3.79, 2.19, 7.68], [-3.78, 0.0, 8.25], [-3.79, 2.19, 9.94], [-5.68, 3.28, 10.5], [-1.89, 1.09, 11.56], [-1.89, 3.28, 12.92], [-1.89, 1.09, 13.96], [-3.79, 2.19, 14.52], [-1.89, 1.09, 16.24], [-3.79, 2.19, 16.79], [-3.79, 0.0, 17.84], [-3.8, 2.19, 19.23], [-5.64, 3.27, 20.28], [-1.92, 1.06, 20.81], [-1.89, 3.2, 22.53], [-1.91, 1.04, 23.08], [-3.61, 1.99, 24.34], [-3.78, 4.38, 6.62], [-5.68, -1.09, 7.68], [-5.68, 3.28, 8.25], [-5.68, -1.09, 9.94], [-7.57, 0.0, 10.5], [-3.79, 4.37, 11.56], [-3.79, -0.0, 12.92], [-3.79, 4.37, 13.96], [-5.68, -1.09, 14.52], [-3.79, 4.37, 16.24], [-5.68, -1.09, 16.79], [-5.68, 3.28, 17.84], [-5.66, -1.08, 19.22], [-7.58, -0.0, 20.28], [-3.77, 4.38, 20.86], [-3.84, 0.03, 22.54], [-3.74, 4.4, 23.21], [-5.64, -0.97, 24.29], [-7.57, -2.18, 6.62], [-9.46, -1.09, 7.68], [-9.46, 3.28, 8.25], [-9.46, -1.09, 9.94], [-1.89, 3.28, 10.5], [-7.57, -2.19, 11.56], [-7.57, -0.0, 12.92], [-7.57, -2.19, 13.96], [-9.47, -1.09, 14.52], [-7.57, -2.19, 16.24], [-9.47, -1.09, 16.79], [-9.47, -3.28, 17.84], [-9.46, -1.08, 19.24], [-1.91, 3.28, 20.3], [-7.51, -2.21, 20.79], [-7.63, -0.06, 22.55], [-7.46, -2.22, 23.07], [-0.56, 3.43, 24.92], [-9.46, 1.1, 6.62], [-1.89, 5.46, 7.68], [-1.89, 3.28, 8.25], [-1.89, 5.47, 9.94], [-3.79, 0.0, 10.5], [-9.47, 1.09, 11.56], [-0.0, 6.56, 12.92], [-9.47, 1.09, 13.96], [-1.89, 5.46, 14.52], [-0.0, 4.37, 16.24], [-1.89, 5.46, 16.79], [-1.89, 3.28, 17.84], [-1.9, 5.46, 19.21], [-3.81, -0.01, 20.29], [-0.01, 4.41, 20.82], [-9.44, -3.14, 22.52], [-0.02, 4.47, 23.08], [-1.92, 5.47, 23.92], [-2.68, 1.12, 43.74], [-4.47, -0.86, 43.78], [-9.08, 2.29, 43.07], [-0.04, 0.8, 43.11], [-7.94, -0.78, 42.73], [-1.41, 5.56, 42.49], [-1.72, 0.78, 42.27], [-1.68, 2.56, 41.82], [-3.48, 0.48, 41.55], [-8.77, -0.56, 40.6], [-1.06, 0.67, 40.54], [-1.07, 2.42, 40.08], [-6.18, -0.74, 39.79], [-9.22, 2.42, 39.5], [-7.51, 3.92, 39.31], [-7.89, -0.89, 39.03], [-3.11, -0.78, 38.6], [-0.19, 2.09, 38.49], [-0.69, 5.96, 37.41], [-7.23, -1.01, 37.3], [-2.45, 5.67, 36.87], [-2.82, 0.86, 36.61], [-1.12, 2.38, 36.35], [-4.15, -1.03, 36.09], [-9.26, 2.37, 35.84], [-9.2, -2.43, 35.4], [-1.55, 5.35, 35.3], [-6.78, -2.25, 34.22], [-8.59, 2.25, 34.11], [-8.54, -2.55, 33.67], [-8.91, -0.79, 33.42], [-2.48, 5.64, 33.16], [-0.78, 0.59, 32.89], [-1.15, 2.35, 32.64], [-5.83, -0.81, 32.21], [-7.64, 3.69, 32.1], [-3.41, -0.63, 31.02], [-0.51, 2.23, 30.91], [-0.45, 3.99, 30.49], [-0.81, 5.74, 30.19], [-8.58, -2.59, 29.99], [-6.89, -1.09, 29.72], [-2.54, 5.61, 29.44], [-2.5, 0.83, 28.99], [-4.29, -1.25, 28.91], [-0.1, 1.13, 27.81], [-1.93, 5.51, 27.71], [-1.94, 0.7, 27.23], [-6.97, 4.02, 27.09], [-0.57, 3.91, 26.96], [-3.62, 0.59, 26.47], [-8.73, -2.67, 26.35], [-8.28, -1.71, 25.09], [-1.01, 0.38, 25.74], [-7.41, 2.75, 43.74], [-9.2, 0.78, 43.78], [-4.35, 0.65, 43.07], [-4.78, 2.44, 43.11], [-3.2, 4.14, 42.73], [-6.15, 0.64, 42.49], [-6.45, 2.42, 42.27], [-6.41, 4.2, 41.82], [-8.21, 2.11, 41.55], [-4.04, 4.36, 40.6], [-5.79, 2.31, 40.54], [-5.8, 4.06, 40.08], [-1.45, 4.17, 39.79], [-4.49, 0.78, 39.5], [-2.78, 2.28, 39.31], [-3.15, 4.02, 39.03], [-7.84, 0.86, 38.6], [-4.92, 3.73, 38.49], [-5.42, 1.05, 37.41], [-2.5, 3.91, 37.3], [-7.18, 0.75, 36.87], [-7.55, 2.5, 36.61], [-5.85, 4.02, 36.35], [-8.89, 0.61, 36.09], [-4.52, 0.73, 35.84], [-4.47, 2.48, 35.4], [-6.28, 0.43, 35.3], [-2.05, 2.67, 34.22], [-3.86, 0.61, 34.11], [-3.81, 2.37, 33.67], [-4.18, 4.12, 33.42], [-7.21, 0.72, 33.16], [-5.51, 2.23, 32.89], [-5.88, 3.99, 32.64], [-1.1, 4.1, 32.21], [-2.91, 2.05, 32.1], [-8.14, 1.01, 31.02], [-5.23, 3.86, 30.91], [-5.18, -0.94, 30.48], [-5.55, 0.81, 30.19], [-3.86, 2.34, 29.99], [-2.15, 3.86, 29.69], [-7.26, 0.65, 29.46], [-7.25, 2.4, 29.01], [-9.03, 0.37, 28.92], [-4.87, 2.6, 27.86], [-6.67, 0.51, 27.69], [-6.6, 2.28, 27.29], [-2.3, 2.46, 26.97], [-5.24, -1.06, 26.74], [-8.35, 2.17, 26.52], [-4.02, 2.39, 26.28], [-3.97, 4.0, 25.7], [-5.72, 1.92, 25.72]], "relaxed_positions_A": [[-5.68, 1.1, 6.62], [-7.57, 2.19, 7.68], [-7.57, 0.0, 8.25], [-7.57, 2.19, 9.94], [-0.0, 0.0, 10.5], [-5.68, 1.09, 11.56], [-5.68, 3.28, 12.92], [-5.68, 1.09, 13.96], [-7.57, 2.19, 14.52], [-5.68, 1.09, 16.24], [-7.57, 2.19, 16.79], [-7.57, 0.0, 17.84], [-7.57, 2.17, 19.19], [-9.45, -3.25, 20.22], [-5.73, 1.1, 20.84], [-5.56, 3.26, 22.59], [-5.77, 1.08, 23.12], [-7.64, 2.19, 23.92], [-1.89, 1.1, 6.62], [-3.79, 2.19, 7.68], [-3.78, 0.0, 8.25], [-3.79, 2.19, 9.94], [-5.68, 3.28, 10.5], [-1.89, 1.09, 11.56], [-1.89, 3.28, 12.92], [-1.89, 1.09, 13.96], [-3.79, 2.19, 14.52], [-1.89, 1.09, 16.24], [-3.79, 2.19, 16.79], [-3.79, 0.0, 17.84], [-3.8, 2.19, 19.21], [-5.64, 3.27, 20.26], [-1.92, 1.06, 20.78], [-1.9, 3.21, 22.51], [-1.91, 1.04, 23.02], [-3.59, 1.96, 24.37], [-3.78, 4.38, 6.62], [-5.68, -1.09, 7.68], [-5.68, 3.28, 8.25], [-5.68, -1.09, 9.94], [-7.57, 0.0, 10.5], [-3.79, 4.37, 11.56], [-3.79, 0.0, 12.92], [-3.79, 4.37, 13.96], [-5.68, -1.09, 14.52], [-3.79, 4.37, 16.24], [-5.68, -1.09, 16.79], [-5.68, 3.28, 17.84], [-5.67, -1.08, 19.2], [-7.59, -0.0, 20.25], [-3.77, 4.39, 20.84], [-3.85, 0.03, 22.51], [-3.74, 4.41, 23.16], [-5.63, -0.95, 24.28], [-7.57, -2.18, 6.62], [-9.46, -1.09, 7.68], [-9.46, 3.28, 8.25], [-9.46, -1.09, 9.94], [-1.89, 3.28, 10.5], [-7.57, -2.19, 11.56], [-7.57, 0.0, 12.92], [-7.57, -2.19, 13.96], [-9.47, -1.09, 14.52], [-7.57, -2.19, 16.24], [-9.47, -1.09, 16.79], [-9.47, -3.28, 17.84], [-9.46, -1.08, 19.22], [-1.91, 3.28, 20.26], [-7.51, -2.21, 20.77], [-7.64, -0.06, 22.53], [-7.46, -2.22, 23.05], [-0.55, 3.43, 24.89], [-9.46, 1.1, 6.62], [-1.89, 5.46, 7.68], [-1.89, 3.28, 8.25], [-1.89, 5.47, 9.94], [-3.79, 0.0, 10.5], [-9.47, 1.09, 11.56], [0.0, 6.56, 12.92], [-9.47, 1.09, 13.96], [-1.89, 5.46, 14.52], [0.0, 4.37, 16.24], [-1.89, 5.46, 16.79], [-1.89, 3.28, 17.84], [-1.9, 5.46, 19.19], [-3.82, -0.01, 20.26], [-0.02, 4.41, 20.8], [-9.44, -3.13, 22.49], [-0.03, 4.47, 23.04], [-1.92, 5.48, 23.89], [-2.67, 1.1, 43.72], [-4.46, -0.88, 43.76], [-9.07, 2.28, 43.05], [-0.03, 0.79, 43.1], [-7.92, -0.8, 42.71], [-1.4, 5.54, 42.47], [-1.71, 0.77, 42.26], [-1.67, 2.55, 41.8], [-3.46, 0.46, 41.53], [-8.76, -0.57, 40.59], [-1.05, 0.66, 40.52], [-1.06, 2.41, 40.06], [-6.17, -0.76, 39.77], [-9.21, 2.4, 39.48], [-7.5, 3.9, 39.29], [-7.88, -0.91, 39.01], [-3.1, -0.79, 38.58], [-0.18, 2.08, 38.47], [-0.68, 5.95, 37.39], [-7.22, -1.03, 37.29], [-2.43, 5.65, 36.85], [-2.81, 0.85, 36.59], [-1.11, 2.36, 36.34], [-4.14, -1.04, 36.07], [-9.25, 2.35, 35.82], [-9.19, -2.45, 35.38], [-1.54, 5.33, 35.28], [-6.77, -2.27, 34.2], [-8.58, 2.23, 34.09], [-8.53, -2.56, 33.66], [-8.9, -0.81, 33.4], [-2.47, 5.62, 33.14], [-0.77, 0.58, 32.88], [-1.14, 2.33, 32.63], [-5.82, -0.83, 32.19], [-7.63, 3.68, 32.08], [-3.4, -0.65, 31.0], [-0.49, 2.21, 30.9], [-0.44, 3.97, 30.47], [-0.81, 5.73, 30.19], [-8.57, -2.6, 29.94], [-6.88, -1.11, 29.71], [-2.52, 5.6, 29.42], [-2.49, 0.82, 28.98], [-4.28, -1.27, 28.89], [-0.09, 1.13, 27.81], [-1.9, 5.48, 27.69], [-1.93, 0.68, 27.21], [-6.96, 4.01, 27.09], [-0.55, 3.88, 26.93], [-3.6, 0.57, 26.47], [-8.71, -2.68, 26.34], [-8.26, -1.71, 25.09], [-0.99, 0.35, 25.73], [-7.4, 2.74, 43.72], [-9.19, 0.76, 43.76], [-4.33, 0.64, 43.05], [-4.76, 2.43, 43.1], [-3.19, 4.12, 42.71], [-6.13, 0.62, 42.47], [-6.44, 2.41, 42.26], [-6.4, 4.19, 41.8], [-8.2, 2.1, 41.53], [-4.03, 4.35, 40.59], [-5.78, 2.3, 40.52], [-5.79, 4.05, 40.06], [-1.44, 4.16, 39.77], [-4.48, 0.76, 39.48], [-2.76, 2.26, 39.29], [-3.14, 4.01, 39.01], [-7.83, 0.85, 38.58], [-4.91, 3.71, 38.47], [-5.41, 1.03, 37.39], [-2.48, 3.89, 37.29], [-7.17, 0.74, 36.85], [-7.54, 2.49, 36.59], [-5.84, 4.0, 36.34], [-8.87, 0.6, 36.07], [-4.51, 0.71, 35.82], [-4.46, 2.47, 35.38], [-6.27, 0.42, 35.28], [-2.04, 2.65, 34.2], [-3.84, 0.6, 34.09], [-3.79, 2.36, 33.66], [-4.17, 4.11, 33.4], [-7.2, 0.71, 33.14], [-5.5, 2.22, 32.88], [-5.87, 3.97, 32.63], [-1.09, 4.09, 32.19], [-2.9, 2.04, 32.08], [-8.13, 0.99, 31.0], [-5.22, 3.85, 30.9], [-5.16, -0.95, 30.46], [-5.54, 0.8, 30.18], [-3.85, 2.34, 29.94], [-2.13, 3.84, 29.68], [-7.24, 0.64, 29.44], [-7.23, 2.38, 29.0], [-9.01, 0.34, 28.91], [-4.85, 2.6, 27.83], [-6.65, 0.5, 27.68], [-6.59, 2.27, 27.27], [-2.29, 2.44, 26.95], [-5.24, -1.07, 26.67], [-8.33, 2.15, 26.52], [-4.01, 2.38, 26.24], [-3.96, 3.99, 25.67], [-5.72, 1.91, 25.7]], "largest_force_eV_per_A": 0.216}, "notes_on_the_results": {"warnings": ["The joined cell has rearranged, moving an atom of F in YOF by 1.6 Å, and another search could end elsewhere.", "The crystals have begun to react or mix, and the values include that. These atoms have lost at least half of their shortest bonds to their own crystal, and are bonded to the other: 1 F of YOF (from Y to Cd)."]}, "run_times": ["structure search with the learned potential PET-MAD and D3 (198 atoms): 555 s on 16 vCPUs (AMD EPYC).", "r²SCAN+rVV10 potentials and edges of a bulk crystal in our DFT code, 2 runs (6 to 9 atoms): 6 to 11 s each on 16 vCPUs (AMD EPYC).", "HSE06 band edges of a bulk crystal in our DFT code, 2 runs (6 to 9 atoms): 9 to 12 s each on 16 vCPUs (AMD EPYC).", "r²SCAN+rVV10 relaxation of a slab in our DFT code, 3 runs (90 to 198 atoms): 124 to 2,112 s each on 16 vCPUs (Intel Xeon).", "r²SCAN+rVV10 single point of a slab in our DFT code, 3 runs (90 to 198 atoms): 18 to 315 s each on 16 vCPUs (AMD EPYC, Intel Xeon)."]}